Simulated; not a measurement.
{"series": "Ag clusters on monolayer 1T-SnS₂", "what_changes": "the number of atoms", "about": "These values are gathered from the members' own records, and the series may have further members that aren't given here. A pair of members is compared in the methods that have both. The methods disagree on it if two put it in opposite orders, each by more than any stated margin, and it's otherwise too close to tell if one is within that margin. Signs are counted likewise. A percentage is null where the mean size is within the margin. Agreement between methods doesn't show that they're right.", "quantities": [{"quantity": "heaped less flat, for the whole cluster (positive if flat is lower), in eV", "methods_and_checks": ["Slab DFT in our DFT code, on the lowest flat and heaped clusters that a search with learned potentials and DFT found. Each semilocal method relaxed those, and any hybrid's or VASP's values are single points. A positive binding is a gain. One that breaks or much stretches a bond of the slab counts as reacted, and is used only where no other was found, or where most clusters react. A cluster is heaped if an atom sits on top of others, or stands over 1.2 Å above one and clearly further from the slab, so an upright one counts. Any other is called flat, and can be tilted, puckered or even three-dimensional. Either may be a saddle. This method missed our own marks against measurements. In r²SCAN+rVV10, dimers' binding on metals had a median error of 47% (0.09 eV; always guessing the measured median gives 34%), too strong in 6 of 14, with the right sign in 10 of 11 changes over 0.1 eV. Lone atoms' binding, nearly all on metals, had a median error of 26% (0.53 eV; always guessing the measured median gives 15%), too strong in 21 of 26, with the right sign in 48 of 62 changes over 0.1 eV. Whether the flat cluster of six is the lower gave the observed wetting in 50 of 59 pairs, and wrongly said 'wets' in 9 and 'does not wet' in 0, while guessing that metals alone are wetted gets 50. No nitride, silica or passivated face was among these. The search can miss a form's lowest cluster, and the slab, its mesh or a sheet's cell can be too small. A search of twice the effort from another seed, on 25 random pairs whose surface mostly stays intact, ended over 0.1 eV lower for 8 of 129 structures and as much higher for 1 (by at most 1.2 eV, or 11% of that one's binding against free atoms). It found 6 forms that the first hadn't, and missed 3. With a denser mesh (and a metal one layer thicker) or a wider sheet, the binding per atom of 12 clusters of four against free atoms moved by at most 0.09 eV (2%). Heaped less flat moved by at most 0.11 eV (10% of its mean size), but for one case whose new search missed the lowest heap, by 2.0 eV."], "members": [{"member": "2 atoms", "note": "Its own record lists doubts.", "r²SCAN+rVV10": 0.4, "PBEsol": 0.48, "rev-vdW-DF2": 0.33, "HSE06+D3(BJ)": 0.34}, {"member": "3 atoms", "note": "Its own record lists doubts.", "r²SCAN+rVV10": -0.41, "PBEsol": -0.49, "rev-vdW-DF2": -0.39}], "agreement": {"margin": 0.05, "all methods": {"on_each_member's_sign": {"agree": 2, "disagree": 0}, "on_each_pair's_order": {"agree": 1, "disagree": 0}}, "PBEsol against r²SCAN+rVV10": {"on_each_member's_sign": {"agree": 2, "disagree": 0}, "on_each_pair's_order": {"agree": 1, "disagree": 0}, "mean_difference": 0.0, "mean_absolute_difference_as_percent_of_the_mean_size": 19.8, "mean_absolute_difference_in_changes_between_members_as_percent_of_their_mean_size": 19.8}, "rev-vdW-DF2 against r²SCAN+rVV10": {"on_each_member's_sign": {"agree": 2, "disagree": 0}, "on_each_pair's_order": {"agree": 1, "disagree": 0}, "mean_difference": -0.025, "mean_absolute_difference_as_percent_of_the_mean_size": 11.1, "mean_absolute_difference_in_changes_between_members_as_percent_of_their_mean_size": 11.1}}}, {"quantity": "binding of the last atom, against a lone adatom, in eV", "methods_and_checks": ["Slab DFT in our DFT code, on the lowest flat and heaped clusters that a search with learned potentials and DFT found. Each semilocal method relaxed those, and any hybrid's or VASP's values are single points. A positive binding is a gain. One that breaks or much stretches a bond of the slab counts as reacted, and is used only where no other was found, or where most clusters react. A cluster is heaped if an atom sits on top of others, or stands over 1.2 Å above one and clearly further from the slab, so an upright one counts. Any other is called flat, and can be tilted, puckered or even three-dimensional. Either may be a saddle. This method missed our own marks against measurements. In r²SCAN+rVV10, dimers' binding on metals had a median error of 47% (0.09 eV; always guessing the measured median gives 34%), too strong in 6 of 14, with the right sign in 10 of 11 changes over 0.1 eV. Lone atoms' binding, nearly all on metals, had a median error of 26% (0.53 eV; always guessing the measured median gives 15%), too strong in 21 of 26, with the right sign in 48 of 62 changes over 0.1 eV. Whether the flat cluster of six is the lower gave the observed wetting in 50 of 59 pairs, and wrongly said 'wets' in 9 and 'does not wet' in 0, while guessing that metals alone are wetted gets 50. No nitride, silica or passivated face was among these. The search can miss a form's lowest cluster, and the slab, its mesh or a sheet's cell can be too small. A search of twice the effort from another seed, on 25 random pairs whose surface mostly stays intact, ended over 0.1 eV lower for 8 of 129 structures and as much higher for 1 (by at most 1.2 eV, or 11% of that one's binding against free atoms). It found 6 forms that the first hadn't, and missed 3. With a denser mesh (and a metal one layer thicker) or a wider sheet, the binding per atom of 12 clusters of four against free atoms moved by at most 0.09 eV (2%). Heaped less flat moved by at most 0.11 eV (10% of its mean size), but for one case whose new search missed the lowest heap, by 2.0 eV."], "members": [{"member": "2 atoms", "note": "Its own record lists doubts.", "r²SCAN+rVV10": -0.29, "PBEsol": -0.41, "rev-vdW-DF2": -0.36, "HSE06+D3(BJ)": -0.25}, {"member": "3 atoms", "note": "Its own record lists doubts.", "r²SCAN+rVV10": 0.88, "PBEsol": 0.65, "rev-vdW-DF2": 0.7}, {"member": "4 atoms", "r²SCAN+rVV10": 0.55, "PBEsol": 0.48, "rev-vdW-DF2": 0.4}, {"member": "5 atoms", "r²SCAN+rVV10": 0.39, "PBEsol": 0.22, "rev-vdW-DF2": 0.22}, {"member": "6 atoms", "note": "Its own record lists doubts.", "r²SCAN+rVV10": 0.59, "PBEsol": 0.37, "rev-vdW-DF2": 0.38}], "agreement": {"margin": 0.05, "all methods": {"on_each_member's_sign": {"agree": 5, "disagree": 0}, "on_each_pair's_order": {"agree": 9, "disagree": 0, "too_close_to_tell": 1}}, "PBEsol against r²SCAN+rVV10": {"on_each_member's_sign": {"agree": 5, "disagree": 0}, "on_each_pair's_order": {"agree": 9, "disagree": 0, "too_close_to_tell": 1}, "mean_difference": -0.162, "mean_absolute_difference_as_percent_of_the_mean_size": 30.0, "mean_absolute_difference_in_changes_between_members_as_percent_of_their_mean_size": 16.5}, "rev-vdW-DF2 against r²SCAN+rVV10": {"on_each_member's_sign": {"agree": 5, "disagree": 0}, "on_each_pair's_order": {"agree": 9, "disagree": 0, "too_close_to_tell": 1}, "mean_difference": -0.156, "mean_absolute_difference_as_percent_of_the_mean_size": 28.9, "mean_absolute_difference_in_changes_between_members_as_percent_of_their_mean_size": 12.2}}}, {"quantity": "energy per atom over the bulk metal, in eV", "methods_and_checks": ["Slab DFT in our DFT code, on the lowest flat and heaped clusters that a search with learned potentials and DFT found. Each semilocal method relaxed those, and any hybrid's or VASP's values are single points. A positive binding is a gain. One that breaks or much stretches a bond of the slab counts as reacted, and is used only where no other was found, or where most clusters react. A cluster is heaped if an atom sits on top of others, or stands over 1.2 Å above one and clearly further from the slab, so an upright one counts. Any other is called flat, and can be tilted, puckered or even three-dimensional. Either may be a saddle. This method missed our own marks against measurements. In r²SCAN+rVV10, dimers' binding on metals had a median error of 47% (0.09 eV; always guessing the measured median gives 34%), too strong in 6 of 14, with the right sign in 10 of 11 changes over 0.1 eV. Lone atoms' binding, nearly all on metals, had a median error of 26% (0.53 eV; always guessing the measured median gives 15%), too strong in 21 of 26, with the right sign in 48 of 62 changes over 0.1 eV. Whether the flat cluster of six is the lower gave the observed wetting in 50 of 59 pairs, and wrongly said 'wets' in 9 and 'does not wet' in 0, while guessing that metals alone are wetted gets 50. No nitride, silica or passivated face was among these. The search can miss a form's lowest cluster, and the slab, its mesh or a sheet's cell can be too small. A search of twice the effort from another seed, on 25 random pairs whose surface mostly stays intact, ended over 0.1 eV lower for 8 of 129 structures and as much higher for 1 (by at most 1.2 eV, or 11% of that one's binding against free atoms). It found 6 forms that the first hadn't, and missed 3. With a denser mesh (and a metal one layer thicker) or a wider sheet, the binding per atom of 12 clusters of four against free atoms moved by at most 0.09 eV (2%). Heaped less flat moved by at most 0.11 eV (10% of its mean size), but for one case whose new search missed the lowest heap, by 2.0 eV."], "members": [{"member": "2 atoms", "note": "Its own record lists doubts.", "r²SCAN+rVV10": 1.55, "PBEsol": 1.35, "rev-vdW-DF2": 1.24}, {"member": "3 atoms", "note": "Its own record lists doubts.", "r²SCAN+rVV10": 1.21, "PBEsol": 1.07, "rev-vdW-DF2": 0.94}, {"member": "4 atoms", "r²SCAN+rVV10": 1.12, "PBEsol": 0.96, "rev-vdW-DF2": 0.87}, {"member": "5 atoms", "r²SCAN+rVV10": 1.1, "PBEsol": 0.96, "rev-vdW-DF2": 0.87}, {"member": "6 atoms", "note": "Its own record lists doubts.", "r²SCAN+rVV10": 1.06, "PBEsol": 0.93, "rev-vdW-DF2": 0.84}], "agreement": {"margin": 0.04, "all methods": {"on_each_member's_sign": {"agree": 5, "disagree": 0}, "on_each_pair's_order": {"agree": 7, "disagree": 0, "too_close_to_tell": 3}}, "PBEsol against r²SCAN+rVV10": {"on_each_member's_sign": {"agree": 5, "disagree": 0}, "on_each_pair's_order": {"agree": 7, "disagree": 0, "too_close_to_tell": 3}, "mean_difference": -0.154, "mean_absolute_difference_as_percent_of_the_mean_size": 12.7, "mean_absolute_difference_in_changes_between_members_as_percent_of_their_mean_size": 14.7}, "rev-vdW-DF2 against r²SCAN+rVV10": {"on_each_member's_sign": {"agree": 5, "disagree": 0}, "on_each_pair's_order": {"agree": 7, "disagree": 0, "too_close_to_tell": 3}, "mean_difference": -0.256, "mean_absolute_difference_as_percent_of_the_mean_size": 21.2, "mean_absolute_difference_in_changes_between_members_as_percent_of_their_mean_size": 20.2}}}]}